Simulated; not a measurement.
{"material": "Pca2₁ HfO₂(110) on Pnma YFeO₃(100)", "family": "junctions of semiconductors and insulators", "design": {"substrate": "YFeO3", "film": "HfO2 Pca2_1", "fit": 1}, "method": "One abrupt interface between two stoichiometric slabs in vacuum, at 0 K, with the film strained to the substrate. Indices are on the axes of each space group's standard setting. Each crystal was relaxed beforehand in r²SCAN+rVV10 in VASP. The learned potential PET-MAD ranked its faces and endings, and with D3 chose the arrangement, and but for magnetic metals and some other magnets set the film's thinning and inner displacements and each slab's far face, which DFT holds as they are. r²SCAN+rVV10 in our DFT code (PAW, 480 eV, dipole correction) relaxed up to 6 Å on each side of the interface, and the same atoms of each slab alone, for up to three pairs of endings. The values are those of the pair with the highest work of separation less the cost of its two cuts, which is the potential's less what the bare slabs gain in DFT. Band edges are those of the unstrained bulk crystals in HSE06, plus any spin–orbit shift from r²SCAN in VASP, lined up by the atoms' potentials in each slab's middle, and followed to the interface along any field there.", "check_against_measurements": {"summary": "The valence offsets were compared with published measurements on 103 pairs, whatever face was measured, and the conduction offsets on 40, many of them derived from measured gaps. They were 0.91 and 0.93 eV off (root mean square). Half of the valence offsets were within 0.38 eV, but 19 missed by over 1 eV, and the worst by 3.9 eV. Sorted afterwards, those with a face that is said to be made neutral by a partly filled plane, or with a warning of a field, did no better than predicting no change, and those with a gap of over 6 eV were about 1.2 eV off. The work and the dipole are unchecked. About a fifth of the library was added after this comparison: most of its magnets, ordered alloys and semimetals, every crystal of over 24 atoms, and those with Pr, Nd or a noble gas.", "properties": {"valence offset": {"bar": "missed, with a mean error in a change of 0.92 eV, against a bar of 0.35 and 1.76 for predicting no change", "least_change_taken_as_resolved": "0.95 eV"}, "conduction offset": {"bar": "missed, with a mean error in a change of 0.70 eV, against a bar of 0.35 and 1.42 for predicting no change", "least_change_taken_as_resolved": "0.95 eV"}}}, "warnings": ["HSE06 can miss a magnet's gap by over 1 eV. It makes those of iron(III)'s and chromium(III)'s oxides too wide, and those of manganese(II)'s compounds too narrow.", "Nothing tests how far the two crystals would react in time, or whether this interface could be grown. Other faces, endings or oxygen contents can give very different values."], "substrate": {"formula": "YFeO3", "space_group": "Pnma", "lattice_lengths_A": [5.588, 7.568, 5.253], "face": "(100)", "cells_in_the_ending": 1, "outer_planes_before_relaxing": "O₂, YO at 0.8 Å, Fe₂O at 1.2 Å, Y at 1.5 Å", "on_the_relaxed_bare_face": "each element's outermost atom lies at a depth of 0.0 Å for O, 0.6 Å for Y and 0.9 Å for Fe", "space_group_note": "The group is that without the spins. The cell was relaxed in a magnetic order of lower symmetry.", "hse06_gap_eV": 3.63, "r2scan_rvv10_gap_without_spin_orbit_coupling_eV": 1.64, "spin_orbit_coupling_included": false, "bare_ionisation_energy_eV": 6.86, "bare_electron_affinity_eV": 3.23}, "film": {"formula": "HfO2", "space_group": "Pca2_1", "lattice_lengths_A": [5.223, 5.015, 5.037], "face": "(110)", "cells_in_the_ending": 1, "outer_planes_before_relaxing": "HfO₃, Hf at 0.4 Å, O at 0.9 Å, O at 1.3 Å", "on_the_relaxed_bare_face": "each element's outermost atom lies at a depth of 0.0 Å for O and 0.6 Å for Hf", "note": "The lattice lengths are the unstrained crystal's, and the bare levels the strained film's.", "hse06_gap_eV": 6.04, "r2scan_rvv10_gap_without_spin_orbit_coupling_eV": 4.95, "spin_orbit_coupling_included": true, "bare_ionisation_energy_eV": 7.27, "bare_electron_affinity_eV": 1.22}, "fit": "1 cell of HfO₂(110) on 1 of YFeO₃(100), with [001] along [001], in 39.8 Å² and 140 atoms; the film is strained by +4.5% and +4.3% in the plane and −2.5% along its normal", "values": {"valence_offset_eV": -0.4, "conduction_offset_eV": 2.01, "work_of_separation_J_per_m2": 2.41, "shortest_distance_across_A": 1.98, "interface_dipole_eV": 0.0, "alignment": "straddling (type I), with the lower conduction edge in YFeO₃ and the higher valence edge in YFeO₃"}, "standard_errors": {}, "definitions": {"valence_offset_eV": "The film's valence edge less the substrate's.", "conduction_offset_eV": "The film's conduction edge less the substrate's.", "work_of_separation_J_per_m2": "The energy to part the interface into two relaxed slabs, with the film still strained.", "shortest_distance_across_A": "The shortest distance between an atom of the substrate and one of the film.", "interface_dipole_eV": "How far joining raises the film's levels against the substrate's, from where a common vacuum level puts them."}, "search": ["the learned potential PET-MAD, with D3's dispersion, relaxed 32 placings of 2 pairs of endings, and has a work of separation of 2.50 J/m² for this one", "YFeO₃ ends, before relaxing and in one cell of its face, in O₂, YO at 0.8 Å, Fe₂O at 1.2 Å, Y at 1.5 Å", "HfO₂ ends, before relaxing and in one cell of its face, in HfO₃, Hf at 0.4 Å, O at 0.9 Å, O at 1.3 Å", "the potential has no spin, and was given Ga in place of Fe"], "other_endings": ["in the same DFT with HfO₂ ending in O, Hf₂O at 0.6 Å, O₂ at 0.9 Å, HfO₃ at 2.4 Å, which ranks 0.17 J/m² behind: valence offset −1.34 eV, conduction offset +1.07 eV, dipole −0.45 eV and work of separation 2.40 J/m², with a bare ionisation energy of 7.74 eV for HfO₂ and O–Fe nearest across (its joined cell's furthest atom, of O, moved 1.19 Å; less sure, for a rearranged bare slab and the start of a reaction or of mixing)"], "bonding": "shortest distance across 1.98 Å (O–Fe, the film's atom first); contacts within 1.17 times their covalent radii and 0.7 Å of both atoms' shortest: O–Fe 2.5 per nm² at 1.98 Å, Hf–O 5.0 per nm² at 2.02–2.06 Å, O–Y 2.5 per nm² at 2.21 Å", "magnetism": ["bulk YFeO₃ is antiferromagnetic, with 4.0 µB on Fe, which came lowest from 4 collinear starts in VASP's r²SCAN before it was relaxed, by 82 meV for each magnetic atom; longer and non-collinear orders weren't tried, and the real crystal's may differ", "in our DFT code's spheres, which differ from VASP's, its magnetic atoms nearest the interface have 3.6 to 3.7 µB on Fe, against 3.6 µB on Fe at the bare face; inside the slab they have 3.8 µB on Fe", "YFeO₃'s cells are counted as magnetic ones, and its slab's moments needn't cancel", "YFeO₃'s edges leave out spin–orbit coupling", "with spins started as in the bulk, the joined cell has 0.0 µB, and its parts 0.0"], "moments_of_the_structures_atoms_bohr_magnetons": [0.18, -0.18, -0.0, -0.0, -3.6, 3.6, 0.0, -0.0, -0.01, 0.01, 0.06, -0.05, 0.0, 0.0, 3.74, -3.74, -0.0, 0.0, -0.01, 0.01, 0.02, -0.02, 0.0, -0.0, -3.79, 3.79, -0.0, -0.0, 0.01, -0.01, -0.01, 0.01, 0.0, 0.0, 3.79, -3.79, 0.0, 0.0, -0.01, 0.01, 0.01, -0.01, -0.0, -0.0, -3.79, 3.79, -0.0, 0.0, 0.01, -0.01, -0.01, 0.01, -0.0, 0.0, 3.79, -3.79, 0.0, -0.0, -0.01, 0.01, 0.02, -0.01, -0.0, -0.02, -3.76, 3.75, 0.0, 0.0, -0.09, -0.08, -0.02, 0.01, -0.0, -0.03, 3.72, -3.59, -0.03, 0.0, -0.09, 0.11, -0.0, 0.0, 0.0, -0.0, -0.0, 0.0, 0.0, -0.0, -0.0, 0.0, 0.0, 0.0, 0.0, -0.0, 0.0, -0.0, -0.0, 0.0, 0.0, -0.0, -0.0, 0.0, 0.0, 0.0, 0.0, 0.0, 0.0, -0.0, -0.0, 0.0, 0.0, 0.0, -0.0, 0.0, 0.0, 0.0, -0.0, 0.0, 0.0, 0.0, 0.0, 0.0, 0.0, -0.0, 0.0, -0.0, 0.0, 0.0, 0.01, -0.0, 0.0, 0.0, -0.0, -0.0, 0.0, 0.0, -0.0, -0.0, 0.16, -0.0], "structure": {"cell_A": [[5.253, 0.0, 0.0], [0.0, 7.568, 0.0], [0.0, 0.0, 53.76]], "symbols": "O O Y O Fe Fe O Y O O O O Y O Fe Fe O Y O O O O Y O Fe Fe O Y O O O O Y O Fe Fe O Y O O O O Y O Fe Fe O Y O O O O Y O Fe Fe O Y O O O O Y O Fe Fe O Y O O O O Y O Fe Fe O Y O O O O O Hf Hf O O Hf Hf O O O O O O Hf Hf O O Hf Hf O O O O O O Hf Hf O O Hf Hf O O O O O O Hf Hf O O Hf Hf O O O O O O Hf Hf O O Hf Hf O O O", "substrate_atoms": 80, "positions_from_the_learned_potential_A": [[4.38, 3.64, 7.32], [4.38, 0.15, 7.32], [5.13, 5.68, 7.94], [2.1, 1.89, 7.93], [2.77, 0.13, 8.29], [2.77, 3.66, 8.29], [2.96, 5.67, 8.26], [5.23, 1.89, 8.42], [1.09, 4.18, 9.26], [1.09, 7.17, 9.26], [3.65, 3.39, 9.96], [3.65, 0.38, 9.97], [2.5, 5.68, 10.56], [0.59, 1.89, 10.72], [0.04, 0.03, 10.94], [0.04, 3.75, 10.94], [4.73, 5.68, 11.06], [2.74, 1.89, 11.36], [1.6, 4.21, 12.07], [1.6, 7.14, 12.07], [4.24, 3.35, 12.63], [4.24, 0.43, 12.63], [0.1, 5.68, 13.33], [2.05, 1.89, 13.51], [2.63, 0.0, 13.73], [2.63, 3.78, 13.73], [3.21, 5.68, 13.94], [5.15, 1.89, 14.12], [1.01, 4.21, 14.82], [1.01, 7.14, 14.82], [3.64, 3.35, 15.43], [3.64, 0.43, 15.43], [2.53, 5.68, 16.13], [0.58, 1.89, 16.3], [0.0, 0.0, 16.52], [0.0, 3.78, 16.52], [4.67, 5.68, 16.74], [2.73, 1.89, 16.91], [1.62, 4.21, 17.61], [1.62, 7.14, 17.61], [4.24, 3.35, 18.22], [4.24, 0.43, 18.22], [0.1, 5.68, 18.92], [2.05, 1.89, 19.1], [2.63, 0.0, 19.31], [2.63, 3.78, 19.31], [3.21, 5.68, 19.53], [5.15, 1.89, 19.71], [1.01, 4.21, 20.41], [1.01, 7.14, 20.41], [3.64, 3.35, 21.02], [3.64, 0.43, 21.02], [2.53, 5.68, 21.72], [0.58, 1.89, 21.89], [0.0, 0.0, 22.11], [0.0, 3.78, 22.11], [4.67, 5.68, 22.33], [2.73, 1.89, 22.5], [1.62, 4.21, 23.2], [1.62, 7.14, 23.2], [4.25, 3.33, 23.78], [4.23, 0.4, 23.8], [0.11, 5.71, 24.51], [2.1, 1.89, 24.76], [2.62, 7.55, 24.86], [2.67, 3.81, 24.84], [3.2, 5.7, 25.07], [5.15, 1.81, 25.32], [1.06, 4.2, 25.88], [1.05, 7.2, 25.93], [3.67, 3.4, 26.51], [3.72, 0.37, 26.69], [2.53, 5.81, 27.26], [0.35, 2.0, 27.59], [5.15, 7.45, 27.96], [0.05, 3.91, 27.45], [4.67, 5.61, 27.76], [2.57, 1.98, 27.87], [1.66, 4.15, 28.54], [1.74, 7.51, 28.55], [0.23, 7.14, 46.38], [2.63, 2.56, 46.44], [3.03, 7.27, 46.08], [4.32, 5.54, 45.89], [4.15, 1.4, 45.9], [5.17, 3.61, 45.9], [2.48, 5.06, 45.1], [1.62, 7.18, 44.65], [1.65, 3.22, 44.8], [0.4, 1.36, 44.43], [5.18, 5.89, 44.19], [3.04, 1.51, 44.2], [0.49, 3.5, 42.93], [2.53, 6.63, 42.89], [3.16, 3.73, 42.59], [4.39, 1.84, 42.56], [4.3, 5.44, 42.4], [5.17, 7.55, 42.07], [2.52, 1.51, 41.51], [1.71, 3.56, 41.09], [1.76, 7.24, 40.98], [0.44, 5.29, 40.88], [5.18, 2.38, 40.71], [3.06, 5.51, 40.68], [0.43, 7.48, 39.34], [2.55, 3.04, 39.32], [3.07, 0.13, 39.15], [4.38, 5.75, 39.06], [4.34, 1.86, 38.94], [5.15, 3.92, 38.52], [2.52, 5.44, 37.98], [1.71, 7.49, 37.56], [1.76, 3.61, 37.45], [0.44, 1.66, 37.35], [5.18, 6.32, 37.18], [3.06, 1.88, 37.16], [0.43, 3.85, 35.82], [2.55, 6.98, 35.79], [3.07, 4.07, 35.63], [4.38, 2.12, 35.53], [4.34, 5.8, 35.41], [5.17, 0.33, 35.02], [2.55, 1.83, 34.42], [1.67, 3.87, 34.1], [1.72, 7.51, 33.93], [0.62, 5.62, 34.02], [5.15, 2.75, 33.58], [3.2, 5.96, 33.55], [0.31, 0.11, 32.29], [2.54, 3.56, 32.26], [2.89, 0.56, 32.11], [4.09, 6.28, 31.68], [4.11, 2.24, 31.91], [4.95, 4.52, 31.26], [2.26, 5.93, 30.76], [1.45, 0.42, 30.55], [1.52, 3.97, 30.55], [0.38, 2.2, 30.63], [4.76, 7.31, 29.89], [2.82, 2.18, 30.05]], "relaxed_positions_A": [[4.38, 3.64, 7.32], [4.38, 0.15, 7.32], [5.13, 5.68, 7.94], [2.1, 1.89, 7.93], [2.77, 0.13, 8.29], [2.77, 3.66, 8.29], [2.96, 5.67, 8.26], [5.23, 1.89, 8.42], [1.09, 4.18, 9.26], [1.09, 7.17, 9.26], [3.65, 3.39, 9.96], [3.65, 0.38, 9.97], [2.5, 5.68, 10.56], [0.59, 1.89, 10.72], [0.04, 0.03, 10.94], [0.04, 3.75, 10.94], [4.73, 5.68, 11.06], [2.74, 1.89, 11.36], [1.6, 4.21, 12.07], [1.6, 7.14, 12.07], [4.24, 3.35, 12.63], [4.24, 0.43, 12.63], [0.1, 5.68, 13.33], [2.05, 1.89, 13.51], [2.63, 0.0, 13.73], [2.63, 3.78, 13.73], [3.21, 5.68, 13.94], [5.15, 1.89, 14.12], [1.01, 4.21, 14.82], [1.01, 7.14, 14.82], [3.64, 3.35, 15.43], [3.64, 0.43, 15.43], [2.53, 5.68, 16.13], [0.58, 1.89, 16.3], [0.0, 0.0, 16.52], [0.0, 3.78, 16.52], [4.67, 5.68, 16.74], [2.73, 1.89, 16.91], [1.62, 4.21, 17.61], [1.62, 7.14, 17.61], [4.24, 3.35, 18.22], [4.24, 0.43, 18.22], [0.1, 5.68, 18.92], [2.05, 1.89, 19.1], [2.63, 0.0, 19.31], [2.63, 3.78, 19.31], [3.21, 5.68, 19.53], [5.15, 1.89, 19.71], [1.01, 4.21, 20.41], [1.01, 7.14, 20.41], [3.64, 3.35, 21.02], [3.64, 0.43, 21.02], [2.53, 5.68, 21.72], [0.58, 1.89, 21.89], [0.0, 0.0, 22.11], [0.0, 3.78, 22.11], [4.67, 5.68, 22.33], [2.73, 1.89, 22.5], [1.62, 4.21, 23.2], [1.62, 7.14, 23.2], [4.25, 3.31, 23.79], [4.24, 0.41, 23.81], [0.1, 5.72, 24.51], [2.06, 1.89, 24.74], [2.61, 7.57, 24.89], [2.67, 3.81, 24.85], [3.2, 5.69, 25.1], [5.14, 1.8, 25.34], [1.03, 4.21, 25.91], [1.01, 7.18, 25.97], [3.66, 3.39, 26.53], [3.67, 0.39, 26.65], [2.52, 5.82, 27.29], [0.33, 1.96, 27.6], [5.15, 7.48, 27.98], [0.02, 3.92, 27.48], [4.66, 5.64, 27.79], [2.56, 1.99, 27.88], [1.68, 4.14, 28.55], [1.8, 7.52, 28.59], [0.23, 7.14, 46.39], [2.63, 2.55, 46.45], [3.03, 7.27, 46.09], [4.32, 5.53, 45.9], [4.15, 1.4, 45.91], [5.17, 3.6, 45.91], [2.48, 5.06, 45.11], [1.62, 7.18, 44.66], [1.65, 3.21, 44.81], [0.4, 1.35, 44.44], [5.18, 5.89, 44.2], [3.04, 1.51, 44.2], [0.49, 3.49, 42.94], [2.53, 6.62, 42.89], [3.15, 3.73, 42.6], [4.39, 1.84, 42.57], [4.3, 5.43, 42.41], [5.17, 7.54, 42.08], [2.52, 1.5, 41.52], [1.71, 3.55, 41.1], [1.75, 7.23, 40.98], [0.44, 5.29, 40.89], [5.18, 2.38, 40.72], [3.06, 5.5, 40.69], [0.43, 7.48, 39.35], [2.55, 3.03, 39.33], [3.07, 0.12, 39.16], [4.38, 5.75, 39.06], [4.34, 1.86, 38.95], [5.15, 3.91, 38.52], [2.52, 5.44, 37.99], [1.71, 7.49, 37.57], [1.75, 3.6, 37.46], [0.44, 1.66, 37.36], [5.18, 6.31, 37.19], [3.06, 1.87, 37.17], [0.43, 3.85, 35.83], [2.55, 6.97, 35.8], [3.07, 4.06, 35.63], [4.38, 2.12, 35.54], [4.34, 5.79, 35.42], [5.16, 0.33, 35.02], [2.53, 1.83, 34.44], [1.67, 3.87, 34.1], [1.72, 7.52, 33.94], [0.61, 5.62, 34.01], [5.15, 2.75, 33.59], [3.19, 5.95, 33.57], [0.32, 0.11, 32.31], [2.54, 3.55, 32.28], [2.91, 0.56, 32.13], [4.11, 6.26, 31.72], [4.13, 2.23, 31.9], [4.96, 4.51, 31.26], [2.29, 5.93, 30.79], [1.48, 0.41, 30.58], [1.54, 3.97, 30.56], [0.41, 2.19, 30.64], [4.8, 7.29, 29.92], [2.85, 2.19, 30.06]], "largest_force_eV_per_A": 0.034}, "notes_on_the_results": {"warnings": ["In the slab of HfO₂, the elements' potentials have shifted from the bulk's by amounts that differ by 0.32 eV, and their mean places its edges."]}, "run_times": ["structure search with the learned potential PET-MAD and D3 (140 atoms): 431 s on 16 vCPUs (AMD EPYC).", "r²SCAN+rVV10 potentials and edges of a bulk crystal in our DFT code, 2 runs (12 to 20 atoms): 10 to 20 s each on 16 vCPUs (Intel Xeon).", "HSE06 band edges of a bulk crystal in our DFT code, 2 runs (12 to 20 atoms): 11 to 21 s each on 16 vCPUs (AMD EPYC).", "r²SCAN+rVV10 relaxation of a slab in our DFT code, 5 runs (60 to 140 atoms): 62 to 1,416 s each on 16 vCPUs (AMD EPYC, Intel Xeon).", "r²SCAN+rVV10 single point of a slab in our DFT code, 5 runs (60 to 140 atoms): 48 to 782 s each on 16 vCPUs (Intel Xeon)."]}